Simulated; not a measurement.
{"formula": "La4YPd15", "space_group": "P4/mmm", "property": "Bader charges", "method": {"name": "r²SCAN, with Bader's analysis of the density", "program": "our DFT code", "known_error": "In our tests on over 100 crystals, our DFT code's and VASP's mean charges of an element differed by 0.01 e in the median, and by about 0.3 e at most, in perchlorates, where our DFT code's match a calculation with all the electrons."}, "notes": ["Sites are numbered by element in the order of the structure's list, and are given only where an element's atoms differ by 0.05 e or more.", "A Bader charge is not an oxidation state: in a salt it's usually smaller, and in an alloy it also counts how the atoms share the space.", "Our own script averages the atoms' charges, and gives any maximum of the density on a bond between two like atoms of a non-metal or metalloid to those atoms.", "Electrons between the atoms, as in an electride, count as an atom's unless the density has a maximum there."], "structure": {"cell": {"a": 4.181, "c": 20.887}, "sites": [["La", "2g", 0, 0, 0.1963], ["La", "2g", 0, 0, 0.3988], ["Y", "1a", 0, 0, 0], ["Pd", "1c", 0.5, 0.5, 0], ["Pd", "2e", 0, 0.5, 0.5], ["Pd", "2h", 0.5, 0.5, 0.1972], ["Pd", "2h", 0.5, 0.5, 0.399], ["Pd", "4i", 0, 0.5, 0.0958], ["Pd", "4i", 0, 0.5, 0.298]], "relaxed_in": "r²SCAN", "starting_structure": "a guess, made by putting other elements into another crystal's structure, and relaxing or resizing it with learned potentials"}, "values": {"mean_charges_e": {"La": 1.47, "Y": 1.74, "Pd": -0.51}, "charges_of_unlike_sites_e": {"Pd1": -0.55, "Pd2": -0.49, "Pd3": -0.5, "Pd4": -0.49, "Pd5": -0.55, "Pd6": -0.48}, "mean_basin_volumes_Å3": {"La": 18.0, "Y": 13.4, "Pd": 18.6}}, "ground_state": {"method": "r²SCAN", "program": "our DFT code", "energy_above_hull_meV_per_atom": 0, "magnetic_order": "none"}, "run_times": {"this_property": ["Our DFT code, r²SCAN single point with Bader charges (20 atoms, 576 k-points): 53 s on 16 vCPUs (Intel Xeon)."]}}